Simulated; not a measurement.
{"material": "F-43m BeS(110) on Fm-3m CaF₂(111)", "family": "junctions of semiconductors and insulators", "design": {"substrate": "CaF2", "film": "BeS", "fit": 1}, "method": "One abrupt interface between two stoichiometric slabs in vacuum, at 0 K, with the film strained to the substrate. Indices are on the axes of each space group's standard setting. Each crystal was relaxed beforehand in r²SCAN+rVV10 in VASP. The learned potential PET-MAD ranked its faces and endings, and with D3 chose the arrangement, and but for magnetic metals and some other magnets set the film's thinning and inner displacements and each slab's far face, which DFT holds as they are. r²SCAN+rVV10 in our DFT code (PAW, 480 eV, dipole correction) relaxed up to 6 Å on each side of the interface, and the same atoms of each slab alone, for up to three pairs of endings. The values are those of the pair with the highest work of separation less the cost of its two cuts, which is the potential's less what the bare slabs gain in DFT. Band edges are those of the unstrained bulk crystals in HSE06, plus any spin–orbit shift from r²SCAN in VASP, lined up by the atoms' potentials in each slab's middle, and followed to the interface along any field there.", "check_against_measurements": {"summary": "The valence offsets were compared with published measurements on 103 pairs, whatever face was measured, and the conduction offsets on 40, many of them derived from measured gaps. They were 0.91 and 0.93 eV off (root mean square). Half of the valence offsets were within 0.38 eV, but 19 missed by over 1 eV, and the worst by 3.9 eV. Sorted afterwards, those with a face that is said to be made neutral by a partly filled plane, or with a warning of a field, did no better than predicting no change, and those with a gap of over 6 eV were about 1.2 eV off. The work and the dipole are unchecked. About a fifth of the library was added after this comparison: most of its magnets, ordered alloys and semimetals, every crystal of over 24 atoms, and those with Pr, Nd or a noble gas.", "properties": {"valence offset": {"bar": "missed, with a mean error in a change of 0.92 eV, against a bar of 0.35 and 1.76 for predicting no change", "least_change_taken_as_resolved": "0.95 eV"}, "conduction offset": {"bar": "missed, with a mean error in a change of 0.70 eV, against a bar of 0.35 and 1.42 for predicting no change", "least_change_taken_as_resolved": "0.95 eV"}}}, "known_limit": "Our DFT code often warns that a k-mesh, which is shifted off Γ, lacks the crystal's symmetry. For 107 bulk crystals with that warning, the HSE06 gaps were within 0.1 eV of VASP's. Its effect on the slabs is untested.", "warnings": ["Nothing tests how far the two crystals would react in time, or whether this interface could be grown. Other faces, endings or oxygen contents can give very different values."], "caution": "Some of these results are doubtful; see the notes after them.", "substrate": {"formula": "CaF2", "space_group": "Fm-3m", "lattice_lengths_A": [5.427, 5.427, 5.427], "face": "(111)", "cells_in_the_ending": 1, "outer_planes_before_relaxing": "F, Ca at 0.8 Å, F at 1.6 Å", "on_the_relaxed_bare_face": "each element's outermost atom lies at a depth of 0.0 Å for F and 0.8 Å for Ca", "hse06_gap_eV": 9.49, "r2scan_rvv10_gap_without_spin_orbit_coupling_eV": 7.94, "spin_orbit_coupling_included": false, "bare_ionisation_energy_eV": 9.65, "bare_electron_affinity_eV": 0.16}, "film": {"formula": "BeS", "space_group": "F-43m", "lattice_lengths_A": [4.865, 4.865, 4.865], "face": "(110)", "cells_in_the_ending": 1, "outer_planes_before_relaxing": "BeS, BeS at 1.7 Å", "on_the_relaxed_bare_face": "each element's outermost atom lies at a depth of 0.0 Å for S and 0.5 Å for Be", "note": "The lattice lengths are the unstrained crystal's, and the bare levels the strained film's.", "hse06_gap_eV": 4.08, "r2scan_rvv10_gap_without_spin_orbit_coupling_eV": 3.53, "spin_orbit_coupling_included": false, "bare_ionisation_energy_eV": 7.06, "bare_electron_affinity_eV": 2.98}, "fit": "4 cells of BeS(110) on 5 of CaF₂(111), with [1-10] along [1-21], in 63.8 Å² and 178 atoms; the film is strained by −1.4% and −3.4% in the plane and +1.1% along its normal", "values": {"valence_offset_eV": 4.6, "conduction_offset_eV": -0.82, "work_of_separation_J_per_m2": 0.91, "shortest_distance_across_A": 1.54, "interface_dipole_eV": 2.0, "alignment": "straddling (type I), with the lower conduction edge in BeS and the higher valence edge in BeS"}, "standard_errors": {}, "definitions": {"valence_offset_eV": "The film's valence edge less the substrate's.", "conduction_offset_eV": "The film's conduction edge less the substrate's.", "work_of_separation_J_per_m2": "The energy to part the interface into two relaxed slabs, with the film still strained.", "shortest_distance_across_A": "The shortest distance between an atom of the substrate and one of the film.", "interface_dipole_eV": "How far joining raises the film's levels against the substrate's, from where a common vacuum level puts them."}, "search": ["the learned potential PET-MAD, with D3's dispersion, relaxed 32 placings, and has a work of separation of 1.04 J/m² for this one", "CaF₂ ends, before relaxing and in one cell of its face, in F, Ca at 0.8 Å, F at 1.6 Å", "BeS ends, before relaxing and in one cell of its face, in BeS, BeS at 1.7 Å"], "other_endings": [], "bonding": "shortest distance across 1.54 Å (Be–F, the film's atom first); contacts within 1.17 times their covalent radii and 0.7 Å of both atoms' shortest: Be–F 4.7 per nm² at 1.54–1.60 Å, S–Ca 6.3 per nm² at 2.78–3.08 Å", "structure": {"cell_A": [[0.0, 6.647, 0.0], [-9.593, -3.323, 0.0], [0.0, 0.0, 50.4]], "symbols": "F Ca F F Ca F F Ca F F Ca F F Ca F F Ca F F Ca F F Ca F F Ca F F Ca F F Ca F F Ca F F Ca F F Ca F F Ca F F Ca F F Ca F F Ca F F Ca F F Ca F F Ca F F Ca F F Ca F F Ca F F Ca F F Ca F F Ca F F Ca F F Ca F F Ca F Be S Be S Be S Be S Be S Be S Be S Be S Be S Be S Be S Be S Be S Be S Be S Be S Be S Be S Be S Be S Be S Be S Be S Be S Be S Be S Be S Be S Be S Be S Be S Be S Be S Be S Be S Be S Be S Be S Be S Be S Be S Be S Be S Be S", "substrate_atoms": 90, "positions_from_the_learned_potential_A": [[-7.67, 0.0, 6.88], [-5.75, 1.11, 7.69], [-7.67, 2.22, 8.48], [-5.76, 1.11, 10.02], [-7.68, 2.21, 10.81], [-7.67, -0.0, 11.6], [-7.67, 2.22, 13.17], [-7.67, 0.0, 13.95], [-5.76, 1.11, 14.73], [-7.67, 0.0, 16.3], [-5.76, 1.11, 17.08], [-7.67, 2.22, 17.87], [-5.77, 1.14, 19.47], [-7.66, 2.21, 20.19], [-7.68, -0.14, 21.09], [-7.38, 2.08, 22.53], [-7.57, 0.01, 23.45], [-3.41, 1.67, 24.96], [-3.83, 0.0, 6.88], [-1.92, 1.11, 7.69], [-3.83, 2.22, 8.48], [-1.92, 1.11, 10.02], [-3.84, 2.21, 10.81], [-3.84, -0.0, 11.6], [-3.84, 2.22, 13.17], [-3.84, 0.0, 13.95], [-1.92, 1.11, 14.73], [-3.84, 0.0, 16.3], [-1.92, 1.11, 17.08], [-3.84, 2.22, 17.87], [-1.89, 1.08, 19.45], [-3.84, 2.24, 20.2], [-3.81, 0.06, 21.0], [-4.12, 2.32, 22.6], [-3.58, 0.13, 23.3], [-1.52, 1.16, 23.01], [-5.75, 3.33, 6.88], [-3.84, 4.43, 7.69], [-5.75, -1.11, 8.48], [-3.84, 4.43, 10.02], [-5.76, -1.11, 10.81], [-5.76, 3.32, 11.6], [-5.76, -1.11, 13.17], [-5.76, 3.32, 13.95], [-3.84, 4.43, 14.73], [-5.76, 3.32, 16.3], [-3.84, 4.43, 17.08], [-5.76, -1.11, 17.87], [-3.83, 4.46, 19.46], [-5.75, -1.06, 20.18], [-5.79, 3.47, 20.98], [-5.58, -0.91, 22.7], [-5.91, 3.57, 23.28], [-3.68, 4.72, 24.63], [-9.59, -3.32, 6.88], [-7.67, -2.22, 7.69], [-9.59, -1.11, 8.48], [-7.67, -2.22, 10.02], [-0.0, 2.21, 10.81], [-9.59, 3.32, 11.6], [-9.59, -1.11, 13.17], [0.0, 0.0, 13.95], [-7.67, -2.22, 14.73], [0.0, 0.0, 16.3], [-7.67, -2.22, 17.08], [-9.59, -1.11, 17.87], [-7.7, -2.22, 19.43], [-0.02, 2.21, 20.21], [-9.53, 3.3, 21.06], [-0.04, 3.83, 22.92], [-9.55, 2.86, 23.28], [-7.98, -2.16, 23.64], [-1.91, 3.33, 6.88], [-9.59, 1.11, 7.69], [-1.91, 5.54, 8.48], [-9.59, 1.11, 10.02], [-1.92, 5.54, 10.81], [-1.92, 3.32, 11.6], [-1.92, 5.54, 13.17], [-1.92, 3.32, 13.95], [-9.59, 1.11, 14.73], [-1.92, 3.32, 16.3], [0.0, 4.43, 17.08], [-1.92, 5.54, 17.87], [-9.58, 1.09, 19.48], [-1.92, 5.51, 20.21], [-1.96, 3.24, 21.02], [-2.07, 5.33, 22.59], [-2.13, 3.22, 23.45], [-8.3, 1.64, 24.92], [-4.71, 4.86, 43.01], [-0.88, 3.2, 43.52], [-1.97, 3.2, 41.73], [-3.19, 4.86, 41.66], [-4.37, 4.86, 39.92], [-0.8, 3.2, 39.96], [-1.97, 3.2, 38.21], [-3.19, 4.86, 38.21], [-4.37, 4.86, 36.47], [-0.8, 3.2, 36.47], [-1.97, 3.2, 34.73], [-3.19, 4.86, 34.73], [-4.37, 4.86, 32.99], [-0.8, 3.2, 32.99], [-1.97, 3.2, 31.25], [-3.19, 4.86, 31.25], [-4.37, 4.86, 29.5], [-0.81, 3.2, 29.52], [-2.0, 3.2, 27.77], [-3.23, 4.85, 27.75], [-4.46, 4.83, 26.0], [-0.82, 3.21, 26.03], [-9.51, 1.53, 43.01], [-5.67, -0.13, 43.52], [-6.76, -0.13, 41.73], [-7.99, 1.54, 41.66], [-9.17, 1.54, 39.92], [-5.6, -0.13, 39.96], [-6.77, -0.13, 38.21], [-7.99, 1.54, 38.21], [-9.16, 1.54, 36.47], [-5.59, -0.12, 36.47], [-6.77, -0.13, 34.73], [-7.99, 1.54, 34.73], [-9.16, 1.54, 32.99], [-5.59, -0.12, 32.99], [-6.77, -0.13, 31.25], [-7.99, 1.54, 31.25], [-9.17, 1.53, 29.54], [-5.6, -0.13, 29.5], [-6.73, -0.11, 27.71], [-7.98, 1.53, 27.86], [-9.18, 1.57, 26.17], [-5.66, -0.11, 25.9], [-4.71, 1.53, 43.01], [-0.88, -0.13, 43.52], [-1.97, -0.13, 41.73], [-3.19, 1.54, 41.66], [-4.37, 1.54, 39.92], [-0.8, -0.13, 39.96], [-1.97, -0.13, 38.21], [-3.19, 1.54, 38.21], [-4.37, 1.54, 36.47], [-0.8, -0.12, 36.47], [-1.97, -0.13, 34.73], [-3.19, 1.54, 34.73], [-4.37, 1.54, 32.99], [-0.8, -0.12, 32.99], [-1.97, -0.13, 31.25], [-3.19, 1.54, 31.25], [-4.38, 1.53, 29.54], [-0.8, -0.13, 29.52], [-2.01, -0.14, 27.78], [-3.21, 1.53, 27.84], [-4.41, 1.57, 26.11], [-0.89, -0.14, 26.01], [-9.51, -1.79, 43.01], [-5.67, 3.2, 43.52], [-6.76, 3.2, 41.73], [-7.99, -1.79, 41.66], [-9.17, -1.79, 39.92], [-5.6, 3.2, 39.96], [-6.77, 3.2, 38.21], [-7.99, -1.79, 38.21], [-9.16, -1.79, 36.47], [-5.59, 3.2, 36.47], [-6.77, 3.2, 34.73], [-7.99, -1.79, 34.73], [-9.16, -1.79, 32.99], [-5.59, 3.2, 32.99], [-6.77, 3.2, 31.25], [-7.99, -1.79, 31.25], [-9.18, -1.78, 29.54], [-5.6, 3.2, 29.53], [-6.77, 3.18, 27.79], [-7.98, -1.78, 27.81], [-9.49, -1.81, 26.47], [-5.69, 3.19, 26.05]], "relaxed_positions_A": [[-7.67, 0.0, 6.88], [-5.75, 1.11, 7.69], [-7.67, 2.22, 8.48], [-5.76, 1.11, 10.02], [-7.68, 2.21, 10.81], [-7.67, -0.0, 11.6], [-7.67, 2.22, 13.17], [-7.67, 0.0, 13.95], [-5.76, 1.11, 14.73], [-7.67, 0.0, 16.3], [-5.76, 1.11, 17.08], [-7.67, 2.22, 17.87], [-5.76, 1.13, 19.44], [-7.65, 2.2, 20.19], [-7.66, -0.12, 21.03], [-7.36, 2.08, 22.5], [-7.56, 0.02, 23.43], [-3.42, 1.68, 24.89], [-3.83, 0.0, 6.88], [-1.92, 1.11, 7.69], [-3.83, 2.22, 8.48], [-1.92, 1.11, 10.02], [-3.84, 2.21, 10.81], [-3.84, -0.0, 11.6], [-3.84, 2.22, 13.17], [-3.84, 0.0, 13.95], [-1.92, 1.11, 14.73], [-3.84, 0.0, 16.3], [-1.92, 1.11, 17.08], [-3.84, 2.22, 17.87], [-1.89, 1.08, 19.42], [-3.84, 2.24, 20.2], [-3.79, 0.05, 20.97], [-4.12, 2.32, 22.55], [-3.58, 0.12, 23.28], [-1.52, 1.17, 22.89], [-5.75, 3.33, 6.88], [-3.84, 4.43, 7.69], [-5.75, -1.11, 8.48], [-3.84, 4.43, 10.02], [-5.76, -1.11, 10.81], [-5.76, 3.32, 11.6], [-5.76, -1.11, 13.17], [-5.76, 3.32, 13.95], [-3.84, 4.43, 14.73], [-5.76, 3.32, 16.3], [-3.84, 4.43, 17.08], [-5.76, -1.11, 17.87], [-3.83, 4.46, 19.42], [-5.75, -1.06, 20.18], [-5.79, 3.46, 20.94], [-5.58, -0.91, 22.64], [-5.9, 3.58, 23.26], [-3.72, 4.7, 24.55], [-9.59, -3.32, 6.88], [-7.67, -2.22, 7.69], [-9.59, -1.11, 8.48], [-7.67, -2.22, 10.02], [-0.0, 2.21, 10.81], [-9.59, 3.32, 11.6], [-9.59, -1.11, 13.17], [0.0, 0.0, 13.95], [-7.67, -2.22, 14.73], [0.0, 0.0, 16.3], [-7.67, -2.22, 17.08], [-9.59, -1.11, 17.87], [-7.71, -2.22, 19.41], [-0.03, 2.21, 20.25], [-9.52, 3.28, 21.02], [-0.03, 3.81, 22.81], [-9.55, 2.86, 23.24], [-7.98, -2.15, 23.5], [-1.91, 3.33, 6.88], [-9.59, 1.11, 7.69], [-1.91, 5.54, 8.48], [-9.59, 1.11, 10.02], [-1.92, 5.54, 10.81], [-1.92, 3.32, 11.6], [-1.92, 5.54, 13.17], [-1.92, 3.32, 13.95], [-9.59, 1.11, 14.73], [-1.92, 3.32, 16.3], [0.0, 4.43, 17.08], [-1.92, 5.54, 17.87], [-9.58, 1.09, 19.45], [-1.91, 5.51, 20.22], [-1.97, 3.26, 20.97], [-2.06, 5.33, 22.57], [-2.12, 3.21, 23.43], [-8.32, 1.64, 24.86], [-4.74, 4.85, 42.98], [-0.9, 3.19, 43.49], [-2.0, 3.19, 41.7], [-3.22, 4.85, 41.63], [-4.4, 4.85, 39.89], [-0.83, 3.19, 39.93], [-2.0, 3.19, 38.18], [-3.22, 4.86, 38.18], [-4.4, 4.85, 36.44], [-0.82, 3.19, 36.44], [-2.0, 3.19, 34.7], [-3.22, 4.86, 34.7], [-4.4, 4.85, 32.96], [-0.82, 3.19, 32.96], [-2.0, 3.19, 31.22], [-3.22, 4.86, 31.22], [-4.39, 4.85, 29.47], [-0.83, 3.2, 29.49], [-2.01, 3.2, 27.73], [-3.25, 4.85, 27.7], [-4.47, 4.82, 25.95], [-0.82, 3.21, 25.98], [-9.54, 1.53, 42.98], [-5.7, -0.13, 43.49], [-6.79, -0.13, 41.7], [-8.02, 1.53, 41.63], [-9.19, 1.53, 39.89], [-5.63, -0.13, 39.93], [-6.79, -0.13, 38.18], [-8.02, 1.53, 38.18], [-9.19, 1.53, 36.44], [-5.62, -0.13, 36.44], [-6.79, -0.13, 34.7], [-8.02, 1.53, 34.7], [-9.19, 1.53, 32.96], [-5.62, -0.13, 32.96], [-6.79, -0.13, 31.22], [-8.02, 1.53, 31.22], [-9.2, 1.53, 29.51], [-5.62, -0.14, 29.47], [-6.75, -0.11, 27.68], [-8.0, 1.53, 27.81], [-9.19, 1.57, 26.12], [-5.66, -0.11, 25.85], [-4.74, 1.53, 42.98], [-0.9, -0.13, 43.49], [-2.0, -0.13, 41.7], [-3.22, 1.53, 41.63], [-4.4, 1.53, 39.89], [-0.83, -0.13, 39.93], [-2.0, -0.13, 38.18], [-3.22, 1.53, 38.18], [-4.4, 1.53, 36.44], [-0.82, -0.13, 36.44], [-2.0, -0.13, 34.7], [-3.22, 1.53, 34.7], [-4.4, 1.53, 32.96], [-0.82, -0.13, 32.96], [-2.0, -0.13, 31.22], [-3.22, 1.53, 31.22], [-4.4, 1.53, 29.5], [-0.83, -0.13, 29.48], [-2.03, -0.14, 27.74], [-3.23, 1.53, 27.79], [-4.41, 1.58, 26.06], [-0.9, -0.14, 25.95], [-9.54, -1.79, 42.98], [-5.7, 3.19, 43.49], [-6.79, 3.19, 41.7], [-8.02, -1.79, 41.63], [-9.19, -1.79, 39.89], [-5.63, 3.19, 39.93], [-6.79, 3.19, 38.18], [-8.02, -1.79, 38.18], [-9.19, -1.79, 36.44], [-5.62, 3.19, 36.44], [-6.79, 3.19, 34.7], [-8.02, -1.79, 34.7], [-9.19, -1.79, 32.96], [-5.62, 3.19, 32.96], [-6.79, 3.19, 31.22], [-8.02, -1.79, 31.22], [-9.2, -1.79, 29.51], [-5.62, 3.2, 29.5], [-6.79, 3.18, 27.75], [-8.0, -1.78, 27.77], [-9.5, -1.81, 26.43], [-5.71, 3.18, 26.01]], "largest_force_eV_per_A": 0.062}, "notes_on_the_results": {"warnings": ["The joined cell has rearranged, moving an atom of F in CaF₂ by 2.5 Å, and another search could end elsewhere."]}, "run_times": ["structure search with the learned potential PET-MAD and D3 (178 atoms): 409 s on 16 vCPUs (AMD EPYC).", "r²SCAN+rVV10 potentials and edges of a bulk crystal in our DFT code, 2 runs (2 to 3 atoms): 4 to 9 s each on 16 vCPUs (AMD EPYC, Intel Xeon).", "HSE06 band edges of a bulk crystal in our DFT code, 2 runs (2 to 3 atoms): 5 to 6 s each on 16 vCPUs (AMD EPYC, Intel Xeon).", "r²SCAN+rVV10 relaxation of a slab in our DFT code, 3 runs (88 to 178 atoms): 45 to 681 s each on 16 vCPUs (AMD EPYC).", "r²SCAN+rVV10 single point of a slab in our DFT code, 3 runs (88 to 178 atoms): 27 to 148 s each on 16 vCPUs (AMD EPYC, Intel Xeon)."]}